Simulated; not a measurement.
{"material": "P-3m1 Ge₂As₂Te₅(0001) on Fmmm Cs₂P₃(111)", "family": "junctions of semiconductors and insulators", "design": {"substrate": "Cs2P3", "film": "Ge2As2Te5", "fit": 1}, "method": "One abrupt interface between two stoichiometric slabs in vacuum, at 0 K, with the film strained to the substrate. Indices are on the axes of each space group's standard setting. Each crystal was relaxed beforehand in r²SCAN+rVV10 in VASP. The learned potential PET-MAD ranked its faces and endings, and with D3 chose the arrangement, and but for magnetic metals and some other magnets set the film's thinning and inner displacements and each slab's far face, which DFT holds as they are. r²SCAN+rVV10 in our DFT code (PAW, 480 eV, dipole correction) relaxed up to 6 Å on each side of the interface, and the same atoms of each slab alone, for up to three pairs of endings. The values are those of the pair with the highest work of separation less the cost of its two cuts, which is the potential's less what the bare slabs gain in DFT. Band edges are those of the unstrained bulk crystals in HSE06, plus any spin–orbit shift from r²SCAN in VASP, lined up by the atoms' potentials in each slab's middle, and followed to the interface along any field there.", "check_against_measurements": {"summary": "The valence offsets were compared with published measurements on 103 pairs, whatever face was measured, and the conduction offsets on 40, many of them derived from measured gaps. They were 0.91 and 0.93 eV off (root mean square). Half of the valence offsets were within 0.38 eV, but 19 missed by over 1 eV, and the worst by 3.9 eV. Sorted afterwards, those with a face that is said to be made neutral by a partly filled plane, or with a warning of a field, did no better than predicting no change, and those with a gap of over 6 eV were about 1.2 eV off. The work and the dipole are unchecked. About a fifth of the library was added after this comparison: most of its magnets, ordered alloys and semimetals, every crystal of over 24 atoms, and those with Pr, Nd or a noble gas.", "properties": {"valence offset": {"bar": "missed, with a mean error in a change of 0.92 eV, against a bar of 0.35 and 1.76 for predicting no change", "least_change_taken_as_resolved": "0.95 eV"}, "conduction offset": {"bar": "missed, with a mean error in a change of 0.70 eV, against a bar of 0.35 and 1.42 for predicting no change", "least_change_taken_as_resolved": "0.95 eV"}}}, "known_limit": "Our DFT code often warns that a k-mesh, which is shifted off Γ, lacks the crystal's symmetry. For 107 bulk crystals with that warning, the HSE06 gaps were within 0.1 eV of VASP's. Its effect on the slabs is untested.", "warnings": ["Spin–orbit coupling may close or invert Ge₂As₂Te₅'s gap, which these edges don't allow for, so they may be out by a few tenths of an eV.", "Nothing tests how far the two crystals would react in time, or whether this interface could be grown. Other faces, endings or oxygen contents can give very different values."], "caution": "Some of these results are doubtful; see the notes after them.", "substrate": {"formula": "Cs2P3", "space_group": "Fmmm", "lattice_lengths_A": [9.42, 9.976, 14.971], "face": "(111)", "cells_in_the_ending": 1, "outer_planes_before_relaxing": "Cs₂P, P₂ at 1.0 Å, P₂ at 2.6 Å", "on_the_relaxed_bare_face": "each element's outermost atom lies at a depth of 0.0 Å for Cs and 0.0 Å for P", "hse06_gap_eV": 1.39, "r2scan_rvv10_gap_without_spin_orbit_coupling_eV": 1.02, "spin_orbit_coupling_included": true, "bare_ionisation_energy_eV": 2.68, "bare_electron_affinity_eV": 1.29}, "film": {"formula": "Ge2As2Te5", "space_group": "P-3m1", "lattice_lengths_A": [4.111, 4.111, 16.885], "face": "(0001)", "cells_in_the_ending": 1, "outer_planes_before_relaxing": "Te, As at 1.5 Å", "on_the_relaxed_bare_face": "each element's outermost atom lies at a depth of 0.0 Å for Te, 1.6 Å for As and 5.2 Å for Ge", "note": "The lattice lengths are the unstrained crystal's, and the bare levels the strained film's.", "hse06_gap_eV": 0.45, "r2scan_rvv10_gap_without_spin_orbit_coupling_eV": 0.33, "spin_orbit_coupling_included": true, "bare_ionisation_energy_eV": 4.64, "bare_electron_affinity_eV": 4.19}, "fit": "8 cells of Ge₂As₂Te₅(0001) on 2 of Cs₂P₃(111), with [1-100] along [1-10], in 112.9 Å² and 224 atoms; the film is strained by +0.5% and −4.0% in the plane and +2.1% along its normal", "values": {"valence_offset_eV": -0.23, "conduction_offset_eV": -1.17, "work_of_separation_J_per_m2": 0.31, "shortest_distance_across_A": 3.74, "interface_dipole_eV": 1.74, "alignment": "staggered (type II), with the lower conduction edge in Ge₂As₂Te₅ and the higher valence edge in Cs₂P₃"}, "standard_errors": {"valence_offset_eV": 0.2, "conduction_offset_eV": 0.2, "interface_dipole_eV": 0.2}, "definitions": {"valence_offset_eV": "The film's valence edge less the substrate's.", "conduction_offset_eV": "The film's conduction edge less the substrate's.", "work_of_separation_J_per_m2": "The energy to part the interface into two relaxed slabs, with the film still strained.", "shortest_distance_across_A": "The shortest distance between an atom of the substrate and one of the film.", "interface_dipole_eV": "How far joining raises the film's levels against the substrate's, from where a common vacuum level puts them.", "standard_errors": "Rough allowances for tied endings, a field in a slab, charge in r²SCAN's bands or a semimetal's gap on the k-mesh. They aren't statistical, and leave out the method's own error."}, "search": ["the learned potential PET-MAD, with D3's dispersion, relaxed 32 placings, and has a work of separation of 0.48 J/m² for this one", "Cs₂P₃ ends, before relaxing and in one cell of its face, in Cs₂P, P₂ at 1.0 Å, P₂ at 2.6 Å", "Ge₂As₂Te₅ ends, before relaxing and in one cell of its face, in Te, As at 1.5 Å"], "other_endings": [], "bonding": "shortest distance across 3.74 Å (Te–Cs, the film's atom first); contacts within 1.17 times their covalent radii and 0.7 Å of both atoms' shortest: Te–Cs 8.9 per nm² at 3.74–4.44 Å", "structure": {"cell_A": [[6.86, 0.0, 0.0], [-0.393, 16.463, 0.0], [0.0, 0.0, 71.68]], "symbols": "Cs P Cs P P P P Cs P Cs Cs P Cs P P P P Cs P Cs Cs P Cs P P P P Cs P Cs Cs P Cs P P P P Cs P Cs Cs P Cs P P P P Cs P Cs Cs P Cs P P P P Cs P Cs Cs P Cs P P P P Cs P Cs Cs P Cs P P P P Cs P Cs Te As Te Ge Te Ge Te As Te Te As Te Ge Te Ge Te As Te Te As Te Ge Te Ge Te As Te Te As Te Ge Te Ge Te As Te Te As Te Ge Te Ge Te As Te Te As Te Ge Te Ge Te As Te Te As Te Ge Te Ge Te As Te Te As Te Ge Te Ge Te As Te Te As Te Ge Te Ge Te As Te Te As Te Ge Te Ge Te As Te Te As Te Ge Te Ge Te As Te Te As Te Ge Te Ge Te As Te Te As Te Ge Te Ge Te As Te Te As Te Ge Te Ge Te As Te Te As Te Ge Te Ge Te As Te Te As Te Ge Te Ge Te As Te", "substrate_atoms": 80, "positions_from_the_learned_potential_A": [[3.48, 2.45, 7.39], [0.0, 1.28, 7.54], [5.48, 6.58, 7.78], [2.0, 7.98, 8.38], [-0.02, 3.25, 8.37], [4.33, 0.21, 10.02], [5.6, 3.7, 10.07], [2.17, 5.14, 10.79], [4.32, 2.18, 10.89], [0.84, 0.96, 11.04], [0.36, 7.94, 13.65], [3.72, 6.71, 13.77], [5.88, 3.72, 13.89], [2.45, 5.16, 14.55], [0.49, 0.43, 14.66], [1.18, 5.59, 16.22], [6.07, 0.85, 16.34], [2.64, 2.3, 17.0], [1.18, 7.54, 17.11], [4.54, 6.3, 17.24], [0.75, 5.09, 19.88], [4.11, 3.86, 20.0], [6.27, 0.87, 20.11], [2.84, 2.31, 20.77], [4.11, 5.81, 20.89], [1.57, 2.74, 22.45], [2.84, 6.24, 22.57], [6.27, 7.68, 23.23], [1.57, 4.69, 23.34], [4.93, 3.45, 23.46], [1.06, 2.2, 26.04], [4.45, 0.95, 26.25], [3.12, 6.24, 26.39], [6.63, 7.69, 26.97], [4.46, 2.9, 27.11], [5.36, 8.15, 28.63], [3.08, 3.39, 28.66], [6.24, 4.87, 29.74], [1.83, 1.89, 29.5], [5.25, 0.64, 29.96], [-0.14, 10.68, 7.39], [3.23, 9.51, 7.54], [1.85, 14.81, 7.78], [5.24, 16.21, 8.38], [3.21, 11.48, 8.37], [0.7, 8.44, 10.02], [1.97, 11.93, 10.07], [5.41, 13.37, 10.79], [0.7, 10.41, 10.89], [4.07, 9.19, 11.04], [3.59, 16.18, 13.65], [0.09, 14.94, 13.77], [2.25, 11.95, 13.89], [5.68, 13.39, 14.55], [3.72, 8.66, 14.66], [4.41, 13.82, 16.22], [2.45, 9.09, 16.34], [5.88, 10.53, 17.0], [4.41, 15.77, 17.11], [0.91, 14.53, 17.24], [3.99, 13.33, 19.88], [0.49, 12.09, 20.0], [2.64, 9.1, 20.11], [6.07, 10.54, 20.77], [0.49, 14.04, 20.89], [4.8, 10.97, 22.45], [6.07, 14.47, 22.57], [2.64, 15.91, 23.23], [4.8, 12.92, 23.34], [1.3, 11.69, 23.46], [4.47, 10.48, 26.07], [1.01, 9.22, 26.18], [6.25, 14.46, 26.45], [2.8, 15.9, 27.07], [1.05, 11.16, 27.09], [1.5, 16.38, 28.7], [-0.27, 11.61, 28.7], [2.9, 13.03, 29.95], [5.37, 10.08, 29.52], [1.97, 8.82, 29.84], [5.94, 6.84, 64.29], [4.87, 4.77, 62.69], [0.34, 4.74, 60.84], [6.05, 6.79, 59.1], [4.97, 4.71, 57.3], [0.38, 4.73, 55.49], [6.08, 6.76, 53.77], [4.98, 4.73, 51.87], [0.44, 4.69, 50.3], [6.02, 6.8, 47.06], [4.93, 4.74, 45.49], [0.38, 4.72, 43.6], [6.05, 6.79, 41.86], [4.97, 4.71, 40.06], [0.38, 4.73, 38.26], [6.12, 6.75, 36.49], [5.04, 4.69, 34.66], [0.55, 4.65, 33.14], [5.84, 10.95, 64.29], [4.77, 8.89, 62.69], [0.24, 8.86, 60.84], [5.95, 10.9, 59.1], [4.87, 8.83, 57.3], [0.29, 8.85, 55.49], [5.98, 10.88, 53.77], [4.88, 8.84, 51.87], [0.34, 8.81, 50.3], [5.92, 10.91, 47.06], [4.84, 8.86, 45.49], [0.28, 8.84, 43.6], [5.95, 10.9, 41.86], [4.87, 8.83, 40.06], [0.29, 8.85, 38.26], [6.0, 10.86, 36.5], [4.91, 8.78, 34.68], [0.37, 8.75, 33.11], [2.46, 8.9, 64.29], [1.39, 6.83, 62.69], [3.72, 6.8, 60.84], [2.57, 8.84, 59.1], [1.49, 6.77, 57.3], [3.76, 6.79, 55.49], [2.6, 8.82, 53.77], [1.5, 6.78, 51.87], [3.82, 6.75, 50.3], [2.54, 8.85, 47.06], [1.46, 6.8, 45.49], [3.76, 6.78, 43.6], [2.57, 8.84, 41.86], [1.49, 6.77, 40.06], [3.76, 6.79, 38.26], [2.63, 8.81, 36.51], [1.56, 6.77, 34.7], [3.9, 6.72, 33.02], [5.74, 15.07, 64.29], [4.67, 13.0, 62.69], [0.14, 12.97, 60.84], [5.85, 15.02, 59.1], [4.77, 12.94, 57.3], [0.19, 12.96, 55.49], [5.88, 14.99, 53.77], [4.78, 12.96, 51.87], [0.24, 12.92, 50.3], [5.82, 15.03, 47.06], [4.74, 12.97, 45.49], [0.18, 12.96, 43.6], [5.85, 15.02, 41.86], [4.77, 12.94, 40.06], [0.19, 12.96, 38.26], [5.92, 14.97, 36.48], [4.83, 12.93, 34.68], [0.3, 12.87, 33.03], [2.36, 13.01, 64.29], [1.29, 10.95, 62.69], [3.62, 10.91, 60.84], [2.47, 12.96, 59.1], [1.39, 10.88, 57.3], [3.67, 10.91, 55.49], [2.5, 12.93, 53.77], [1.4, 10.9, 51.87], [3.72, 10.86, 50.3], [2.44, 12.97, 47.06], [1.36, 10.91, 45.49], [3.66, 10.9, 43.6], [2.47, 12.96, 41.86], [1.39, 10.88, 40.06], [3.67, 10.91, 38.26], [2.54, 12.92, 36.49], [1.46, 10.88, 34.66], [3.75, 10.82, 33.07], [6.03, 2.72, 64.29], [4.97, 0.66, 62.69], [0.44, 0.62, 60.84], [6.15, 2.67, 59.1], [5.07, 0.59, 57.3], [0.48, 0.62, 55.49], [6.18, 2.65, 53.77], [5.07, 0.61, 51.87], [0.54, 0.57, 50.3], [6.12, 2.68, 47.06], [5.03, 0.62, 45.49], [0.48, 0.61, 43.6], [6.15, 2.67, 41.86], [5.07, 0.59, 40.06], [0.48, 0.62, 38.26], [6.22, 2.63, 36.48], [5.16, 0.6, 34.68], [0.63, 0.53, 33.08], [2.65, 0.66, 64.29], [1.2, 15.06, 62.69], [3.52, 15.03, 60.84], [2.77, 0.61, 59.1], [1.29, 15.0, 57.3], [3.57, 15.02, 55.49], [2.8, 0.59, 53.77], [1.3, 15.02, 51.87], [3.62, 14.98, 50.3], [2.74, 0.62, 47.06], [1.26, 15.03, 45.49], [3.56, 15.01, 43.6], [2.77, 0.61, 41.86], [1.29, 15.0, 40.06], [3.57, 15.02, 38.26], [2.84, 0.56, 36.5], [1.34, 14.97, 34.66], [3.7, 14.96, 33.07], [2.55, 4.78, 64.29], [1.49, 2.71, 62.69], [3.82, 2.68, 60.84], [2.67, 4.73, 59.1], [1.59, 2.65, 57.3], [3.86, 2.67, 55.49], [2.7, 4.7, 53.77], [1.59, 2.67, 51.87], [3.92, 2.63, 50.3], [2.64, 4.74, 47.06], [1.55, 2.68, 45.49], [3.86, 2.67, 43.6], [2.67, 4.73, 41.86], [1.59, 2.65, 40.06], [3.86, 2.67, 38.26], [2.74, 4.68, 36.51], [1.67, 2.62, 34.7], [4.01, 2.62, 33.04]], "relaxed_positions_A": [[3.48, 2.45, 7.39], [0.0, 1.28, 7.54], [5.48, 6.58, 7.78], [2.0, 7.98, 8.38], [-0.02, 3.25, 8.37], [4.33, 0.21, 10.02], [5.6, 3.7, 10.07], [2.17, 5.14, 10.79], [4.32, 2.18, 10.89], [0.84, 0.96, 11.04], [0.36, 7.94, 13.65], [3.72, 6.71, 13.77], [5.88, 3.72, 13.89], [2.45, 5.16, 14.55], [0.49, 0.43, 14.66], [1.18, 5.59, 16.22], [6.07, 0.85, 16.34], [2.64, 2.3, 17.0], [1.18, 7.54, 17.11], [4.54, 6.3, 17.24], [0.75, 5.09, 19.88], [4.11, 3.86, 20.0], [6.27, 0.87, 20.11], [2.84, 2.31, 20.77], [4.11, 5.81, 20.89], [1.57, 2.74, 22.45], [2.84, 6.24, 22.57], [6.27, 7.68, 23.23], [1.57, 4.69, 23.34], [4.93, 3.45, 23.46], [1.08, 2.17, 26.09], [4.45, 0.95, 26.26], [3.11, 6.24, 26.35], [6.61, 7.67, 27.0], [4.44, 2.92, 27.11], [5.33, 8.14, 28.67], [3.08, 3.41, 28.72], [6.36, 4.83, 29.53], [1.87, 1.87, 29.59], [5.25, 0.66, 29.79], [-0.14, 10.68, 7.39], [3.23, 9.51, 7.54], [1.85, 14.81, 7.78], [5.24, 16.21, 8.38], [3.21, 11.48, 8.37], [0.7, 8.44, 10.02], [1.97, 11.93, 10.07], [5.41, 13.37, 10.79], [0.7, 10.41, 10.89], [4.07, 9.19, 11.04], [3.59, 16.18, 13.65], [0.09, 14.94, 13.77], [2.25, 11.95, 13.89], [5.68, 13.39, 14.55], [3.72, 8.66, 14.66], [4.41, 13.82, 16.22], [2.45, 9.09, 16.34], [5.88, 10.53, 17.0], [4.41, 15.77, 17.11], [0.91, 14.53, 17.24], [3.99, 13.33, 19.88], [0.49, 12.09, 20.0], [2.64, 9.1, 20.11], [6.07, 10.54, 20.77], [0.49, 14.04, 20.89], [4.8, 10.97, 22.45], [6.07, 14.47, 22.57], [2.64, 15.91, 23.23], [4.8, 12.92, 23.34], [1.3, 11.69, 23.46], [4.48, 10.46, 26.11], [0.99, 9.24, 26.18], [6.24, 14.45, 26.42], [2.8, 15.87, 27.1], [1.02, 11.17, 27.11], [1.49, 16.36, 28.75], [-0.31, 11.62, 28.75], [2.93, 13.03, 29.71], [5.36, 10.05, 29.6], [1.91, 8.83, 29.66], [5.92, 6.85, 64.28], [4.86, 4.78, 62.68], [0.32, 4.75, 60.83], [6.04, 6.8, 59.09], [4.96, 4.72, 57.29], [0.37, 4.74, 55.48], [6.06, 6.77, 53.75], [4.96, 4.74, 51.85], [0.42, 4.7, 50.29], [6.0, 6.81, 47.05], [4.92, 4.75, 45.48], [0.36, 4.74, 43.58], [6.04, 6.8, 41.85], [4.96, 4.72, 40.05], [0.37, 4.74, 38.24], [6.1, 6.76, 36.48], [5.04, 4.68, 34.61], [0.54, 4.66, 33.12], [5.82, 10.96, 64.28], [4.76, 8.9, 62.68], [0.23, 8.87, 60.83], [5.94, 10.91, 59.09], [4.86, 8.84, 57.29], [0.27, 8.86, 55.48], [5.97, 10.89, 53.75], [4.86, 8.85, 51.85], [0.32, 8.82, 50.29], [5.91, 10.92, 47.05], [4.82, 8.87, 45.48], [0.27, 8.85, 43.58], [5.94, 10.91, 41.85], [4.86, 8.84, 40.05], [0.27, 8.86, 38.24], [5.99, 10.87, 36.51], [4.92, 8.79, 34.64], [0.38, 8.77, 33.08], [2.44, 8.91, 64.28], [1.38, 6.84, 62.68], [3.71, 6.81, 60.83], [2.56, 8.85, 59.09], [1.48, 6.78, 57.29], [3.75, 6.8, 55.48], [2.58, 8.83, 53.75], [1.48, 6.79, 51.85], [3.8, 6.76, 50.29], [2.52, 8.87, 47.05], [1.44, 6.81, 45.48], [3.75, 6.79, 43.58], [2.56, 8.85, 41.85], [1.48, 6.78, 40.05], [3.75, 6.8, 38.24], [2.62, 8.81, 36.5], [1.55, 6.8, 34.65], [3.89, 6.72, 33.03], [5.72, 15.08, 64.28], [4.66, 13.01, 62.68], [0.13, 12.98, 60.83], [5.84, 15.03, 59.09], [4.76, 12.95, 57.29], [0.17, 12.97, 55.48], [5.87, 15.0, 53.75], [4.76, 12.97, 51.85], [0.23, 12.93, 50.29], [5.81, 15.04, 47.05], [4.72, 12.98, 45.48], [0.17, 12.97, 43.58], [5.84, 15.03, 41.85], [4.76, 12.95, 40.05], [0.17, 12.97, 38.24], [5.91, 14.97, 36.47], [4.81, 12.94, 34.64], [0.31, 12.88, 33.03], [2.34, 13.02, 64.28], [1.28, 10.96, 62.68], [3.61, 10.92, 60.83], [2.46, 12.97, 59.09], [1.38, 10.89, 57.29], [3.65, 10.92, 55.48], [2.49, 12.95, 53.75], [1.38, 10.91, 51.85], [3.71, 10.87, 50.29], [2.43, 12.98, 47.05], [1.34, 10.92, 45.48], [3.65, 10.91, 43.58], [2.46, 12.97, 41.85], [1.38, 10.89, 40.05], [3.65, 10.92, 38.24], [2.52, 12.92, 36.48], [1.47, 10.89, 34.61], [3.76, 10.83, 33.05], [6.02, 2.73, 64.28], [4.95, 0.67, 62.68], [0.42, 0.64, 60.83], [6.13, 2.68, 59.09], [5.05, 0.6, 57.29], [0.47, 0.63, 55.48], [6.16, 2.66, 53.75], [5.06, 0.62, 51.85], [0.52, 0.58, 50.29], [6.1, 2.69, 47.05], [5.02, 0.63, 45.48], [0.46, 0.62, 43.58], [6.13, 2.68, 41.85], [5.05, 0.6, 40.05], [0.47, 0.63, 38.24], [6.21, 2.63, 36.46], [5.17, 0.62, 34.6], [0.63, 0.53, 33.06], [2.64, 0.68, 64.28], [1.18, 15.07, 62.68], [3.51, 15.04, 60.83], [2.75, 0.62, 59.09], [1.28, 15.01, 57.29], [3.55, 15.03, 55.48], [2.78, 0.6, 53.75], [1.29, 15.03, 51.85], [3.61, 14.99, 50.29], [2.72, 0.63, 47.05], [1.24, 15.04, 45.48], [3.55, 15.02, 43.58], [2.75, 0.62, 41.85], [1.28, 15.01, 40.05], [3.55, 15.03, 38.24], [2.82, 0.57, 36.51], [1.32, 14.96, 34.62], [3.7, 14.95, 33.05], [2.54, 4.79, 64.28], [1.48, 2.73, 62.68], [3.8, 2.69, 60.83], [2.66, 4.74, 59.09], [1.58, 2.66, 57.29], [3.85, 2.68, 55.48], [2.68, 4.71, 53.75], [1.58, 2.68, 51.85], [3.9, 2.64, 50.29], [2.62, 4.75, 47.05], [1.54, 2.69, 45.48], [3.84, 2.68, 43.58], [2.66, 4.74, 41.85], [1.58, 2.66, 40.05], [3.85, 2.68, 38.24], [2.73, 4.68, 36.5], [1.67, 2.63, 34.67], [4.01, 2.61, 33.01]], "largest_force_eV_per_A": 0.038}, "notes_on_the_results": {"warnings": ["In r²SCAN's narrower gaps the two crystals' bands overlap, so charge that passes between them may make the offsets too small."]}, "run_times": ["structure search with the learned potential PET-MAD and D3 (224 atoms): 260 s on 16 vCPUs (Intel Xeon).", "r²SCAN+rVV10 potentials and edges of a bulk crystal in our DFT code, 2 runs (9 to 10 atoms): 7 to 10 s each on 16 vCPUs (AMD EPYC, Intel Xeon).", "HSE06 band edges of a bulk crystal in our DFT code, 2 runs (9 to 10 atoms): 12 to 16 s each on 16 vCPUs (Intel Xeon).", "r²SCAN+rVV10 relaxation of a slab in our DFT code, 3 runs (80 to 224 atoms): 79 to 1,651 s each on 16 vCPUs (Intel Xeon).", "r²SCAN+rVV10 single point of a slab in our DFT code (224 atoms): 371 s on 60 vCPUs (Intel Xeon).", "r²SCAN+rVV10 single point of a slab in our DFT code, 2 runs (80 to 144 atoms): 216 to 410 s each on 16 vCPUs (AMD EPYC, Intel Xeon)."]}